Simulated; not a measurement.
{"property": "segregation of a dopant, solute or vacancy to a planar fault", "host": "Ru", "host_structure": "hcp", "fault": "I1 stacking fault on (0 0 0 1)", "guest": "interstitial O", "series": ["Interstitials at the I1 stacking fault on (0 0 0 1) in hcp Ru"], "definition": "A segregation energy is that of the cell with the guest at a site, less that with it at the reference, 10.0 Å from the fault's middle. A negative one means that the fault binds the guest.", "method": "r²SCAN, with plane waves and PAW, in a fixed periodic cell of 132 sites, in which the faults lie 23 Å apart and the guest 9.4 Å from its images. The learned potential PET-MAD, which knows no charge, relaxed 12 starts, in the empty spheres near the fault and far from it. r²SCAN relaxed every atom from 6 starts, among them the potential's lowest forms, keeping each start's symmetry. The plane waves faded out smoothly about a cutoff of 540 eV, with Gaussian smearing of 0.2 eV, and energies are taken to zero width. It was relaxed on 4×4×1 k-points, and its energy is on 7×7×2. The DFT code's search for lower electronic states ran on each final structure, on the coarser mesh, and included magnetic ones. PBEsol and RPBE repeated the main sites as single points on r²SCAN's structures, at 510 and 510 eV. The structures were scaled by 0.996 for PBEsol and 1.011 for RPBE, which brings the pure host to that functional's own volume. There is no spin–orbit coupling, and no vibration or temperature. Neighbours are listed out to 3.22 Å, or to 1.22 times the nearest one's distance if that is more.", "known_errors": "These segregation energies haven't been checked against measurements. Wider or longer cells, or denser k-meshes, moved the energies of ten substitutional solutes in nonmagnetic elemental metals by 0.005 eV (5%) on average, and at most by 0.02. Larger cells weren't tried in compounds. A search with three times the starts and no symmetry changed one of 13 cases drawn at random, none of them an interstitial, by over 0.01 eV. That was Ni in TiN, by 0.06, which can leave its site in several directions. A metal's expansion is an estimate, corrected by the finer mesh's stress and a guessed stiffness, and can differ by 0.05 Å from its relaxed structure's.", "segregation_energy_on_the_lowest_site_found_in_the_fault's_own_layers_eV": {"r2SCAN": -0.837, "PBEsol": -0.792, "RPBE": -0.759}, "agreement": "The methods agree on the sign. They span 0.078, or 10% of their mean size.", "sites": [{"height_ang": -0.5, "segregation_energy_eV": {"r2SCAN": -0.837, "PBEsol": -0.792, "RPBE": -0.759}, "r2SCAN": {"neighbours_ang": "4 Ru at 1.920, 1 Ru at 3.111, 2 Ru at 3.120, 1 Ru at 3.161, 2 Ru at 3.168, 2 Ru at 3.187, 4 Ru at 3.192", "bader_charge_e": -0.99, "segregation_on_the_coarser_mesh_eV": -0.855}}, {"height_ang": 0.89, "segregation_energy_eV": {"r2SCAN": -0.252}, "r2SCAN": {"neighbours_ang": "3 Ru at 1.992, 3 Ru at 2.139, 1 Ru at 3.098", "bader_charge_e": -1.05, "segregation_on_the_coarser_mesh_eV": -0.287}}, {"height_ang": -1.47, "segregation_energy_eV": {"r2SCAN": -0.427}, "r2SCAN": {"neighbours_ang": "1 Ru at 1.873, 3 Ru at 1.912, 1 Ru at 2.863, 4 Ru at 3.119, 2 Ru at 3.122, 1 Ru at 3.196, 2 Ru at 3.209", "bader_charge_e": -0.98, "segregation_on_the_coarser_mesh_eV": -0.46}}, {"height_ang": -4.93, "segregation_energy_eV": {"r2SCAN": 0.023}, "r2SCAN": {"neighbours_ang": "1 Ru at 1.874, 3 Ru at 1.907, 1 Ru at 2.820, 6 Ru at 3.101, 1 Ru at 3.186, 2 Ru at 3.191", "bader_charge_e": -0.98, "segregation_on_the_coarser_mesh_eV": -0.025}}, {"height_ang": 10.03, "role": "the reference", "stands_at_eV": 0.0, "r2SCAN": {"neighbours_ang": "1 Ru at 1.875, 3 Ru at 1.906, 1 Ru at 2.830, 2 Ru at 3.097, 4 Ru at 3.106, 3 Ru at 3.190", "bader_charge_e": -0.98}}, {"height_ang": -11.74, "segregation_energy_eV": {"r2SCAN": 0.573}, "r2SCAN": {"neighbours_ang": "6 Ru at 2.050", "bader_charge_e": -1.07, "segregation_on_the_coarser_mesh_eV": 0.542}}], "relaxation_volume_at_the_reference_from_the_cell's_pressure_r2SCAN_ang3": 11.1, "clean_fault_r2SCAN": {"energy_mJ_per_m2": 353, "expansion_along_the_normal_ang": 0.04, "volume_for_each_site_ang3": 13.52}, "perfect_crystal_r2SCAN": {"space_group": "P6_3/mmc (194)", "unstrained_cell_to_which_the_indices_refer": {"a_ang": 2.704, "b_ang": 2.704, "c_ang": 4.263, "alpha": 90.0, "beta": 90.0, "gamma": 120.0}, "bulk_modulus_at_fixed_shape_and_sites_GPa": 338}, "structures_r2SCAN": {"about": "The atoms are those nearest the guest, in Å from it, with z along the fault's normal.", "cell_ang": [[8.113, -4.684, 0.0], [0.0, 9.368, 0.0], [-1.352, 0.781, 23.483]], "at_a_height_of_-0.5_ang": ["O 0.000 0.000 0.000", "Ru -0.002 0.001 -1.918", "Ru -1.581 0.913 0.596", "Ru -0.010 -1.825 0.598", "Ru 1.576 0.922 0.598", "Ru 1.349 -0.779 2.693", "Ru -1.369 -0.780 2.693", "Ru -0.009 1.575 2.693", "Ru 2.703 -1.560 0.500", "Ru -0.003 3.129 0.495", "Ru -2.711 -1.562 0.495", "Ru 2.709 0.008 -1.680", "Ru 1.347 -2.350 -1.680", "Ru -2.713 0.008 -1.682", "Ru -1.364 2.346 -1.682", "Ru 1.362 2.347 -1.684", "Ru -1.351 -2.353 -1.684", "Ru -0.002 -1.600 -3.830", "Ru 1.385 0.801 -3.830", "Ru -1.385 0.800 -3.832", "Ru 2.720 1.584 2.710", "Ru -0.012 -3.147 2.710", "Ru -2.740 1.582 2.705", "Ru 1.318 -3.933 0.507", "Ru -2.757 3.115 0.510", "Ru -4.076 0.830 0.510"], "at_the_reference": ["O 0.000 0.000 0.000", "Ru -0.006 0.003 -1.875", "Ru 1.507 0.871 0.777", "Ru -0.001 -1.741 0.777", "Ru -1.507 0.870 0.779", "Ru 0.004 -0.002 2.830", "Ru 2.703 0.012 -1.511", "Ru 1.341 -2.347 -1.511", "Ru 1.358 2.347 -1.512", "Ru -1.354 -2.349 -1.512", "Ru -2.715 0.012 -1.512", "Ru -1.368 2.345 -1.512", "Ru 2.703 -1.561 0.650", "Ru 0.000 3.123 0.650", "Ru -2.705 -1.562 0.650", "Ru -2.728 -0.015 2.816", "Ru -1.351 2.370 2.816", "Ru 1.360 2.372 2.816", "Ru -1.374 -2.363 2.816", "Ru 2.737 -0.013 2.815", "Ru 1.380 -2.363 2.815", "Ru 1.404 0.817 -3.715", "Ru -0.005 -1.624 -3.715", "Ru -1.414 0.817 -3.717", "Ru 1.351 -3.911 0.648", "Ru -4.063 0.786 0.647", "Ru -2.712 3.126 0.647", "Ru 2.708 -1.563 -3.642", "Ru -0.004 3.135 -3.643", "Ru -2.717 -1.564 -3.643"]}, "run_times": ["r²SCAN relaxation of the perfect crystal, in the DFT code (2 atoms): 19 s on 8 vCPUs (AMD EPYC).", "r²SCAN relaxation of a fault, with single points of it and of the perfect crystal, in the DFT code (11 atoms): 214 s on 16 vCPUs (AMD EPYC).", "a search of a guest's sites and forms on the learned potential PET-MAD (132 atoms): 53 s on 16 vCPUs (AMD EPYC).", "r²SCAN runs of the wide cell without a guest, in the DFT code, 2 runs (132 atoms): 176 to 324 s each on 16 vCPUs (AMD EPYC).", "r²SCAN relaxation and single point of a guest at one site, in the DFT code, 6 runs (133 atoms): 2,247 to 4,264 s each on 16 vCPUs (AMD EPYC).", "PBEsol search for the perfect crystal's volume, in the DFT code (2 atoms): 7 s on 8 vCPUs (AMD EPYC).", "PBEsol single points on r²SCAN's structures, in the DFT code, 2 runs (133 atoms): 1,674 to 1,956 s each on 16 vCPUs (AMD EPYC).", "RPBE search for the perfect crystal's volume, in the DFT code (2 atoms): 9 s on 8 vCPUs (AMD EPYC).", "RPBE single points on r²SCAN's structures, in the DFT code, 2 runs (133 atoms): 1,705 to 1,770 s each on 16 vCPUs (AMD EPYC)."]}